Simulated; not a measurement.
{"property": "nucleation of a metal on a surface: a small cluster, flat against heaped", "metal": "Re", "atoms": 3, "substrate": "bare wurtzite ZnO(10-10)", "series": ["Re clusters on bare wurtzite ZnO(10-10), by the number of atoms", "Clusters of 3 atoms on bare wurtzite ZnO(10-10), by the metal", "Clusters of 3 Re atoms, by the substrate"], "slab": "The slab was cut from the bulk crystal, with 4 bilayers, of which the lowest 2 are held. Its back is bare and relaxed. Its cell has 128 atoms.", "method": "Plane-wave PAW DFT, with a dipole correction, a 2×2 k-mesh shifted off Γ and 0.03 eV of Gaussian smearing, from which the energies are extrapolated to none. r²SCAN+rVV10 (cutoff 570 eV) chose the structures. PBEsol (510 eV) and rev-vdW-DF2 (510 eV) relaxed those again wherever they give a value, with no wider search. All are on r²SCAN+rVV10's lattice. In the DFT code each final energy had a search for lower electronic states with collinear spins, which doesn't try every magnetic order. There is no spin–orbit, zero-point or thermal term, and no vibrations were calculated. The free atom is in each method's lowest state, which needn't be the real atom's.", "search": "The learned potentials PET-MAD-S v1.6.0 and PET-OMat-S v1.0.0 (with D3) and a third one relaxed 370 random, grown and altered starts, and any that split or came within 4.3 Å of its periodic image was dropped. r²SCAN+rVV10 at 450 eV on a 1×1 k-mesh shifted off Γ began to relax 21 of their low structures, and went on with 9, of which 3 had the full settings. A potential also chose some of the relaxations' steps, but every structure here ends on DFT's own forces (at most 0.06 eV/Å, or 0.08 in the other relaxed methods).", "definitions": "A cluster is heaped if an atom sits on top of others, or stands over 1.2 Å above one and clearly further from the slab, so an upright one counts. Any other is called flat, and can be tilted, puckered or even three-dimensional. Either may be a saddle. One under which a bond of the slab has parted counts apart, as reacted. Reactions, alloying and defects weren't searched for. But for their difference, the energies are of the lower of flat and heaped, and a positive binding is a gain.", "known_errors": "This method missed our own marks against measurements. In r²SCAN+rVV10, dimers' binding on metals had a median error of 47% (0.09 eV; always guessing the measured median gives 34%), too strong in 6 of 14, with the right sign in 10 of 11 changes over 0.1 eV. Lone atoms' binding, nearly all on metals, had a median error of 26% (0.53 eV; always guessing the measured median gives 15%), too strong in 21 of 26, with the right sign in 48 of 62 changes over 0.1 eV. Whether the flat cluster of six is the lower gave the observed wetting in 50 of 59 pairs, and wrongly said 'wets' in 9 and 'does not wet' in 0, while guessing that metals alone are wetted gets 50. No nitride, silica or passivated face was among these. A search of twice the effort from another seed, on 25 random pairs of this sort, ended over 0.1 eV lower for 8 of 129 structures and as much higher for 1 (by at most 1.2 eV, or 11% of that one's binding against free atoms). It found 6 forms that the first hadn't, and missed 3. With a denser mesh (and a metal one layer thicker) or a wider sheet, the binding per atom of 12 clusters of four against free atoms moved by at most 0.09 eV (2%). Heaped less flat moved by at most 0.11 eV (10% of its mean size), but for one case whose new search missed the lowest heap, by 2.0 eV.", "doubts": ["Some of these results are doubtful; see the notes after them."], "energies_eV": {"heaped less flat, for the whole cluster (positive if flat is lower)": {"r²SCAN+rVV10": 0.19, "PBEsol": -0.15, "rev-vdW-DF2": -0.17}, "binding per atom, against lone adatoms": {"r²SCAN+rVV10": 2.11, "PBEsol": 2.94, "rev-vdW-DF2": 2.69}, "binding of the last atom, against a lone adatom": {"r²SCAN+rVV10": 2.83, "rev-vdW-DF2": 3.51}, "energy per atom over the bulk metal": {"r²SCAN+rVV10": 3.69, "PBEsol": 3.8, "rev-vdW-DF2": 3.51}, "binding per atom, against free atoms": {"r²SCAN+rVV10": 4.27, "PBEsol": 4.99, "rev-vdW-DF2": 4.57}}, "agreement_on_the_sign": {"heaped less flat, for the whole cluster (positive if flat is lower)": "the methods disagree", "binding per atom, against lone adatoms": "all 3 methods agree"}, "changes_of_form": ["Of the flat structures that r²SCAN+rVV10 followed, 3 reacted with the surface. So the one that is given may be barely stable, or a saddle."], "reacted_over_the_lowest_intact_in_r²SCAN+rVV10_eV": -2.87, "structures_in_r²SCAN+rVV10": {"surface_cell_ang": [[12.9, 0.0], [0.0, 10.39]], "flat": {"shape": "planar", "raised_atoms": 0, "distances_between_neighbours_ang": [2.2, 2.34, 2.41], "each_atom's_nearest_in_the_slab_ang": ["O 1.98", "Zn 2.62, Zn 2.65", "O 2.00"], "heights_over_the_clean_slab's_highest_atom_but_H_ang": [1.64, 2.27, 1.74], "largest_move_of_a_slab_atom_but_H_ang": 0.56, "bader_charge_e": 0.61, "atoms'_Hirshfeld_moments_muB": [0.3, 1.5, 1.2], "moment_of_the_cell_muB": 3.0, "highest_filled_and_lowest_empty_level_on_the_mesh_from_the_vacuum_eV": [-4.63, -4.19], "binding_within_the_cluster_lifted_off_and_frozen_eV": 6.64, "binding_of_that_frozen_cluster_to_the_slab_eV": 6.16, "distance_to_its_periodic_image_ang": 8.5, "atoms_from_its_middle_ang": ["Re -1.11 -0.69 -0.24", "Re 0.01 1.35 0.38", "Re 1.09 -0.66 -0.14"], "nearest_slab_atoms_ang": ["O -1.79 -1.52 -1.90", "O 1.69 -1.44 -1.89", "Zn 1.52 1.79 -1.72", "Zn -1.54 1.77 -1.72", "Zn -0.05 -0.71 -2.86", "O -0.01 1.18 -2.97", "Zn -1.66 -3.42 -2.12", "Zn 1.57 -3.34 -2.17"]}, "heaped": {"shape": "planar", "raised_atoms": 1, "distances_between_neighbours_ang": [2.26, 2.26, 2.34], "each_atom's_nearest_in_the_slab_ang": ["O 3.99", "O 1.96", "O 1.96"], "heights_over_the_clean_slab's_highest_atom_but_H_ang": [3.49, 1.56, 1.56], "largest_move_of_a_slab_atom_but_H_ang": 0.63, "bader_charge_e": 0.72, "atoms'_Hirshfeld_moments_muB": [-0.3, 0.6, 0.6], "moment_of_the_cell_muB": 1.0, "highest_filled_and_lowest_empty_level_on_the_mesh_from_the_vacuum_eV": [-4.43, -3.92], "binding_within_the_cluster_lifted_off_and_frozen_eV": 6.67, "binding_of_that_frozen_cluster_to_the_slab_eV": 5.94, "distance_to_its_periodic_image_ang": 10.4, "atoms_from_its_middle_ang": ["Re 0.00 0.04 1.29", "Re -1.17 -0.02 -0.64", "Re 1.17 -0.02 -0.64"], "nearest_slab_atoms_ang": ["O -1.70 -1.23 -2.09", "O 1.70 -1.23 -2.09", "Zn 1.56 2.17 -1.93", "Zn -1.56 2.17 -1.93", "Zn 0.00 -0.31 -3.20", "O 0.00 1.58 -3.24", "Zn 3.33 -0.43 -3.10", "Zn -3.34 -0.43 -3.10"]}, "reacted": {"shape": "planar", "distances_between_neighbours_ang": [2.27, 2.36, 2.93], "each_atom's_nearest_in_the_slab_ang": ["O 1.78, O 1.91", "O 1.79", "Zn 2.53, Zn 2.66"], "heights_over_the_clean_slab's_highest_atom_but_H_ang": [0.15, 1.16, 2.04], "slab_bonds_parted": {"O–Zn": 8}, "largest_move_of_a_slab_atom_but_H_ang": 3.93, "bader_charge_e": 1.7, "atoms'_Hirshfeld_moments_muB": [0.0, 0.0, 0.8], "moment_of_the_cell_muB": 1.0, "highest_filled_and_lowest_empty_level_on_the_mesh_from_the_vacuum_eV": [-4.78, -4.1], "distance_to_its_periodic_image_ang": 8.5, "atoms_from_its_middle_ang": ["Re 1.12 -0.50 -0.96", "Re -1.01 1.24 0.04", "Re -0.11 -0.75 0.92"], "nearest_slab_atoms_ang": ["O 2.34 0.77 -0.70", "O -1.26 2.93 0.60", "O 0.31 -1.69 -2.21", "O 3.04 -1.55 -1.92", "Zn -0.14 1.53 -2.22", "Zn -2.24 -0.78 -0.66", "Zn -1.06 -3.00 0.28", "Zn -2.90 1.49 -1.84", "Zn -1.42 4.11 -1.00", "Zn 0.10 -1.01 -4.04", "O 0.12 3.51 -2.16", "Zn 3.55 1.59 -1.97"]}}, "lone_adatom": {"binding_against_the_free_atom_eV": {"r²SCAN+rVV10": 2.16, "PBEsol": 2.06, "rev-vdW-DF2": 1.89}, "in_r²SCAN+rVV10": {"each_atom's_nearest_in_the_slab_ang": ["O 2.12"], "heights_over_the_clean_slab's_highest_atom_but_H_ang": [1.77], "largest_move_of_a_slab_atom_but_H_ang": 0.54, "bader_charge_e": 0.36, "atoms'_Hirshfeld_moments_muB": [4.7], "moment_of_the_cell_muB": 5.0, "highest_filled_and_lowest_empty_level_on_the_mesh_from_the_vacuum_eV": [-4.68, -4.07]}}, "free_atom's_unpaired_electrons": {"r²SCAN+rVV10": 5.0, "PBEsol": 5.0, "rev-vdW-DF2": 5.0, "HSE06+D3(BJ)": 5.0}, "bulk_metal_cohesive_energy_eV": {"r²SCAN+rVV10": 7.96, "PBEsol": 8.79, "rev-vdW-DF2": 8.08}, "clean_slab_in_r²SCAN+rVV10": {"band_edges_from_the_vacuum_on_a_2x2_mesh_through_Gamma_eV": [-5.91, -4.65]}, "other_runs": "Those of the lone adatom, the clean slab and the other references are in this pair's record of two atoms, and each smaller cluster's in its own.", "notes_on_the_results": {"doubts": ["With 1, 2 and 3 Re a reacted structure lies lower in r²SCAN+rVV10, so the intact ones that the energies use are only metastable.", "The program questioned the state or energy of the heaped cluster of 2 in HSE06+D3(BJ) (dispersion_reference_change)."]}, "run_times": ["relaxations with a learned potential, and not DFT, 4 runs (131 atoms): 1 to 16 s each on one shared H100.", "search for a cluster's structures on the learned potential PET-MAD-S v1.6.0 (131 atoms): 878 s on 8 vCPUs (AMD EPYC).", "search for a cluster's structures on the learned potential PET-OMat-S v1.0.0 (131 atoms): 656 s on 8 vCPUs (AMD EPYC).", "r²SCAN+rVV10 points of a first look at a cluster, in the DFT code, 10 runs (131 atoms): 23 to 29 s each on one H100.", "r²SCAN+rVV10 points of a first look at a cluster (first steps chosen on PET-MAD-S v1.6.0, corrected to them), in the DFT code, 7 runs (131 atoms): 28 to 50 s each on one H100.", "r²SCAN+rVV10 points of a first look at a cluster (first steps chosen on PET-OMat-S v1.0.0, corrected to them), in the DFT code, 4 runs (131 atoms): 27 to 40 s each on one H100.", "r²SCAN+rVV10 points that relax a cluster (first steps chosen on PET-OMat-S v1.0.0, corrected to them), in the DFT code, 3 runs (131 atoms): 23 to 97 s each on one H100.", "r²SCAN+rVV10 points that relax a cluster, in the DFT code, 3 runs (131 atoms): 16 to 61 s each on one H100.", "r²SCAN+rVV10 points that relax a cluster (first steps chosen on PET-MAD-S v1.6.0, corrected to them), in the DFT code, 3 runs (131 atoms): 19 to 121 s each on one H100.", "r²SCAN+rVV10 points that relax a cluster, with the search for lower states, in the DFT code (131 atoms): 47 s on one H100.", "r²SCAN+rVV10 points that relax a cluster, with the search for lower states (first steps chosen on PET-MAD-S v1.6.0, corrected to them), in the DFT code (131 atoms): 68 s on one H100.", "r²SCAN+rVV10 points that relax a cluster, with the search for lower states (first steps chosen on PET-OMat-S v1.0.0, corrected to them), in the DFT code (131 atoms): 50 s on one H100.", "PBEsol points that relax a cluster, with the search for lower states, in the DFT code (131 atoms): 49 s on one H100.", "rev-vdW-DF2 points that relax a cluster, with the search for lower states, in the DFT code (131 atoms): 58 s on one H100.", "r²SCAN+rVV10 single points of a cluster lifted off its slab, with the search for lower states, in the DFT code, 2 runs (3 atoms): 23 to 28 s each on one H100.", "PBEsol points that relax a cluster, with the search for lower states (first steps chosen on PET-MAD-S v1.6.0, corrected to them), in the DFT code (131 atoms): 50 s on one H100.", "rev-vdW-DF2 points that relax a cluster, with the search for lower states (first steps chosen on PET-MAD-S v1.6.0, corrected to them), in the DFT code (131 atoms): 48 s on one H100."]}